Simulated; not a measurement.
{"formula": "Ag2B2SeS3", "space_group": "C2", "property": "band gap", "method": {"name": "HSE06, without phonons or spin–orbit coupling, but for the values that name the coupling", "program": "dft", "known_error": "In our tests on 80 compounds of Cu or Ag, HSE06 missed the measured gap by 0.35 eV on average, and was usually too narrow."}, "notes": ["Coordinates of k are in the reciprocal axes of the conventional cell."], "values": {"band_gap_eV": 2.74, "gap_type": "indirect", "valence_top_at": "zone-boundary point k = (1, 0, −0.5)", "conduction_bottom_at": "Γ", "least_direct_gap_eV": 2.9, "least_direct_gap_at": "Γ", "band_gap_with_spin_orbit_eV": 2.71}, "structure": {"cell": {"a": 10.075, "b": 5.472, "c": 5.699, "beta": 121.21}, "sites": [["Ag", "4c", 0.1391, 0, 0.8991], ["B", "4c", 0.1289, 0.463, 0.3893], ["Se", "2a", 0, 0.6348, 0], ["S", "2b", 0, 0.296, 0.5], ["S", "4c", 0.2593, 0.2235, 0.3529]], "relaxed_in": "r²SCAN", "starting_structure": "a guess, made by putting other elements into a known structure and scaling its cell"}, "ground_state": {"method": "r²SCAN", "program": "dft", "energy_above_hull_meV_per_atom": 83, "band_gap_eV": 2.17, "magnetic_order": "none"}, "notes_on_the_results": {"notes": ["The gap with spin–orbit coupling is HSE06's, less the 0.03 eV that the coupling takes from the gap in r²SCAN on this structure."]}, "run_times": {"this_property": ["HSE06 single point with band energies (8 atoms, 75 k-points, bands at 6 k-points): 14 s on 16 vCPUs (AMD EPYC).", "r²SCAN+SOC single point with band energies (8 atoms, 72 k-points, with a search for the band edges over many further k-points): 18 s on 16 vCPUs (AMD EPYC).", "Together these used 8.5 vCPU-minutes.", "Of these, the runs added for a study of the band edges with spin–orbit coupling (methods run: r²SCAN+SOC) used 4.8 vCPU-minutes.", "A calculation may also rest on runs that weren't added for it."]}}